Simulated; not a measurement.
{"property": "segregation of a dopant, solute or vacancy to a planar fault", "host": "Ta", "host_structure": "bcc", "fault": "coherent twin boundary on (1 1 2)", "guest": "Ag on a site of Ta", "series": ["Guests on sites of Ta at the coherent twin boundary on (1 1 2) in bcc Ta"], "definition": "A segregation energy is that of the cell with the guest at a site, less that with it at the reference, 8.8 Å from the fault's middle. A negative one means that the fault binds the guest. The crystal is mirrored across the boundary. As the clean fault relaxed, its two sides moved 0.5 Å sideways from the ideal structure's.", "method": "r²SCAN, with plane waves and PAW, in a fixed periodic cell of 156 sites, in which the faults lie 18 Å apart and the guest 9.3 Å from its images. The learned potential PET-MAD, which knows no charge, relaxed 15 starts, with the guest or its neighbours pushed off each site. r²SCAN relaxed every atom, from each ideal site, keeping each start's symmetry, with each grain's centre held sideways. The plane waves faded out smoothly about a cutoff of 420 eV, with Gaussian smearing of 0.2 eV, and energies are taken to zero width. It was relaxed on 4×4×1 k-points, and its energy is on 7×6×2 (generalised). The DFT code's search for lower electronic states ran on each final structure, on the coarser mesh, and included magnetic ones. PBEsol and RPBE repeated the main sites as single points on r²SCAN's structures, at 330 and 330 eV. The structures were scaled by 0.993 for PBEsol and 1.010 for RPBE, which brings the pure host to that functional's own volume. There is no spin–orbit coupling, and no vibration or temperature. Neighbours are listed out to 3.49 Å, or to 1.22 times the nearest one's distance if that is more.", "known_errors": "These segregation energies haven't been checked against measurements. Wider or longer cells, or denser k-meshes, moved the energies of ten substitutional solutes in nonmagnetic elemental metals by 0.005 eV (5%) on average, and at most by 0.02. Larger cells weren't tried in compounds. A search with three times the starts and no symmetry changed one of 13 cases drawn at random, none of them an interstitial, by over 0.01 eV. That was Ni in TiN, by 0.06, which can leave its site in several directions. A metal's expansion is an estimate, corrected by the finer mesh's stress and a guessed stiffness, and can differ by 0.05 Å from its relaxed structure's.", "segregation_energy_on_the_site_nearest_the_fault's_middle_eV": {"r2SCAN": 0.0, "PBEsol": -0.042, "RPBE": -0.015}, "agreement": "A method is within 0.01 of zero, so the sign is unsure. They span 0.042, or 221% of their mean size.", "sites": [{"height_ang": -0.67, "segregation_energy_eV": {"r2SCAN": 0.0, "PBEsol": -0.042, "RPBE": -0.015}, "r2SCAN": {"without_the_guest": {"neighbours_ang": "1 Ta at 2.810, 2 Ta at 2.856, 2 Ta at 2.862, 1 Ta at 2.909, 4 Ta at 3.054, 1 Ta at 3.258, 2 Ta at 3.385", "bader_charge_e": 0.02}, "neighbours_ang": "1 Ta at 2.868, 2 Ta at 2.875, 2 Ta at 2.899, 1 Ta at 2.902, 2 Ta at 3.074, 2 Ta at 3.082, 1 Ta at 3.225, 2 Ta at 3.384", "move_off_the_site_ang": 0.05, "bader_charge_e": -1.01, "segregation_on_the_coarser_mesh_eV": 0.02}}, {"height_ang": -2.08, "segregation_energy_eV": {"r2SCAN": 0.111, "PBEsol": 0.091, "RPBE": 0.082}, "r2SCAN": {"without_the_guest": {"neighbours_ang": "1 Ta at 2.810, 1 Ta at 2.824, 2 Ta at 2.843, 2 Ta at 2.856, 2 Ta at 2.862, 1 Ta at 3.281, 2 Ta at 3.289, 2 Ta at 3.385", "bader_charge_e": -0.04}, "neighbours_ang": "3 Ta at 2.868, 2 Ta at 2.877, 1 Ta at 2.896, 2 Ta at 2.916, 1 Ta at 3.238, 2 Ta at 3.293, 2 Ta at 3.400", "move_off_the_site_ang": 0.07, "bader_charge_e": -1.02, "segregation_on_the_coarser_mesh_eV": 0.127}}, {"height_ang": -3.38, "segregation_energy_eV": {"r2SCAN": 0.12}, "r2SCAN": {"without_the_guest": {"neighbours_ang": "2 Ta at 2.843, 3 Ta at 2.862, 2 Ta at 2.868, 1 Ta at 2.909, 1 Ta at 3.258, 2 Ta at 3.289, 2 Ta at 3.301, 1 Ta at 3.318", "bader_charge_e": 0.02}, "neighbours_ang": "3 Ta at 2.893, 3 Ta at 2.909, 1 Ta at 2.914, 1 Ta at 2.957, 1 Ta at 3.268, 2 Ta at 3.280, 3 Ta at 3.324", "move_off_the_site_ang": 0.01, "bader_charge_e": -1.02, "segregation_on_the_coarser_mesh_eV": 0.132}}, {"height_ang": -7.44, "segregation_energy_eV": {"r2SCAN": -0.017}, "r2SCAN": {"without_the_guest": {"neighbours_ang": "7 Ta at 2.862, 1 Ta at 2.866, 3 Ta at 3.302, 3 Ta at 3.309", "bader_charge_e": 0.0}, "neighbours_ang": "7 Ta at 2.906, 1 Ta at 2.912, 1 Ta at 3.313, 5 Ta at 3.321", "move_off_the_site_ang": 0.0, "bader_charge_e": -1.04, "segregation_on_the_coarser_mesh_eV": -0.015}}, {"height_ang": -8.79, "role": "the reference", "stands_at_eV": 0.0, "r2SCAN": {"without_the_guest": {"neighbours_ang": "8 Ta at 2.862, 6 Ta at 3.307", "bader_charge_e": 0.0}, "neighbours_ang": "8 Ta at 2.907, 2 Ta at 3.313, 4 Ta at 3.323", "move_off_the_site_ang": 0.0, "bader_charge_e": -1.04}}], "relaxation_volume_at_the_reference_from_the_cell's_pressure_r2SCAN_ang3": -1.2, "clean_fault_r2SCAN": {"energy_mJ_per_m2": 255, "expansion_along_the_normal_ang": 0.04, "volume_for_each_site_ang3": 18.09}, "perfect_crystal_r2SCAN": {"space_group": "Im-3m (229)", "unstrained_cell_to_which_the_indices_refer": {"a_ang": 3.305, "b_ang": 3.305, "c_ang": 3.305, "alpha": 90.0, "beta": 90.0, "gamma": 90.0}, "bulk_modulus_at_fixed_shape_and_sites_GPa": 200}, "structures_r2SCAN": {"about": "The atoms are those nearest the guest, in Å from it, with z along the fault's normal.", "cell_ang": [[0.0, -9.348, 0.0], [8.587, 4.674, 0.0], [0.0, 0.0, 35.15]], "at_a_height_of_-0.67_ang": ["Ag 0.000 0.000 0.000", "Ta -0.575 0.000 2.809", "Ta 0.857 -2.371 -1.382", "Ta 0.857 2.371 -1.382", "Ta -2.897 0.000 0.036", "Ta -1.067 0.000 -2.698", "Ta 2.900 0.000 0.088", "Ta 1.436 -2.332 1.396", "Ta 1.436 2.332 1.396", "Ta -1.450 2.331 1.400", "Ta -1.450 -2.331 1.400", "Ta 1.828 0.000 -2.656", "Ta -2.014 2.356 -1.358", "Ta -2.014 -2.356 -1.358", "Ta 2.297 0.000 2.833", "Ta -3.425 0.000 2.785", "Ta 3.702 -2.328 -1.335", "Ta 3.702 2.328 -1.335", "Ta -0.095 -2.336 -4.006", "Ta -0.095 2.336 -4.006", "Ta 0.002 4.674 0.065", "Ta 0.362 -2.331 4.088", "Ta 0.362 2.331 4.088", "Ta -3.909 0.000 -2.654", "Ta 4.291 2.341 1.405"], "at_the_reference": ["Ag 0.000 0.000 0.000", "Ta 0.971 0.000 2.739", "Ta -0.971 0.000 -2.739", "Ta 0.967 -2.375 -1.370", "Ta -0.967 2.375 1.370", "Ta 0.967 2.375 -1.370", "Ta -0.967 -2.375 1.370", "Ta 2.909 0.000 0.000", "Ta -2.909 0.000 0.000", "Ta 1.911 0.000 -2.706", "Ta -1.911 0.000 2.706", "Ta 1.925 -2.347 1.354", "Ta -1.925 2.347 -1.354", "Ta 1.925 2.347 1.354", "Ta -1.925 -2.347 -1.354", "Ta 0.008 -2.336 4.036", "Ta -0.008 -2.336 -4.036", "Ta 3.810 0.000 2.689", "Ta 0.008 2.336 4.036", "Ta -0.008 2.336 -4.036", "Ta -3.810 0.000 -2.689", "Ta -3.810 2.339 1.339", "Ta 3.810 -2.339 -1.339", "Ta -3.810 -2.339 1.339", "Ta 3.810 2.339 -1.339", "Ta 0.000 -4.674 0.000"]}, "run_times": ["r²SCAN relaxation of the perfect crystal, in the DFT code (1 atoms): 18 s on 8 vCPUs (AMD EPYC).", "a search of a boundary's structures on the learned potential PET-MAD (26 atoms): 58 s on 16 vCPUs (AMD EPYC).", "r²SCAN relaxation of a fault, with single points of it and of the perfect crystal, in the DFT code, in which at least one calculation stopped for want of memory (26 atoms): 2,275 s on 16 vCPUs (AMD EPYC).", "a search of a guest's sites and forms on the learned potential PET-MAD (156 atoms): 46 s on 16 vCPUs (AMD EPYC).", "r²SCAN runs of the wide cell without a guest, in the DFT code, 2 runs (156 atoms): 697 to 1,662 s each on 16 vCPUs (AMD EPYC, Intel Xeon).", "r²SCAN relaxation and single point of a guest at one site, in the DFT code, 5 runs (156 atoms): 2,272 to 7,178 s each on 32 vCPUs (Intel Xeon).", "PBEsol search for the perfect crystal's volume, in the DFT code (1 atoms): 7 s on 8 vCPUs (AMD EPYC).", "PBEsol single points on r²SCAN's structures, in the DFT code, 3 runs (156 atoms): 2,816 to 3,983 s each on 16 vCPUs (AMD EPYC 9755).", "RPBE search for the perfect crystal's volume, in the DFT code (1 atoms): 6 s on 8 vCPUs (AMD EPYC).", "RPBE single points on r²SCAN's structures, in the DFT code, 3 runs (156 atoms): 2,167 to 4,386 s each on 16 vCPUs (Intel Xeon 6975P-C, Intel Xeon Platinum 8488C)."]}